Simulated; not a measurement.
{"formula": "RaDyAgS3", "space_group": "C2/m", "property": "band gap", "method": {"name": "HSE06, without phonons or spin–orbit coupling, but for the values that name the coupling", "program": "our DFT code", "known_error": "In our tests on 80 compounds of Cu or Ag, HSE06 missed the measured gap by 0.35 eV on average, and was usually too narrow."}, "notes": ["Real 4f levels can lie within the gap, and absorb light below it.", "Coordinates of k are in the reciprocal axes of the conventional cell.", "The remaining notes are on the crystal's structure and ground state.", "Nearly all the compounds of Ra from which the hull is built are copies of like elements' compounds, so a missing competing phase is likelier than usual.", "Dy is calculated as trivalent, with its 4f electrons held in the core, so their moment and levels are left out. Its PAW file is pslibrary's, regenerated with an added f projector that was set by agreement with VASP.", "The ground state's values with spin–orbit coupling are our DFT code's without it, plus the changes that VASP finds in r²SCAN, since our DFT code can't add it with our PAW files that hold 4f electrons in the core."], "structure": {"cell": {"a": 17.581, "b": 4.078, "c": 8.639, "beta": 102.44}, "sites": [["Ag", "4i", 0.0183, 0, 0.709], ["Ra", "4i", 0.3631, 0, 0.9294], ["Dy", "4i", 0.3373, 0, 0.422], ["S", "2a", 0, 0, 0], ["S", "2d", 0, 0.5, 0.5], ["S", "4i", 0.1754, 0, 0.3721], ["S", "4i", 0.174, 0, 0.7948]], "relaxed_in": "r²SCAN+rVV10", "starting_structure": "a guess, made by putting other elements into another crystal's structure, with its cell estimated from like compounds, by learned potentials and a fit to DFT's volumes"}, "values": {"band_gap_eV": 1.97, "gap_type": "indirect", "valence_top_at": "Γ", "conduction_bottom_at": "zone-boundary point k = (1, 0, 0)", "least_direct_gap_eV": 2.02, "least_direct_gap_at": "zone-boundary point k = (1, 0, 0)", "band_gap_with_spin_orbit_eV": 1.95, "least_direct_gap_with_spin_orbit_eV": 2.0}, "ground_state": {"method": "r²SCAN+rVV10", "program": "our DFT code", "energy_above_hull_meV_per_atom": 18, "band_gap_eV": 1.34, "band_gap_with_spin_orbit_eV": 1.32, "magnetic_order_without_4f_moments": "none"}, "notes_on_the_results": {"notes": ["The gap with spin–orbit coupling is HSE06's, less the 0.02 eV that the coupling takes from the gap in VASP's r²SCAN on this structure. That is only an estimate. The least direct gap with it is estimated in the same way. The coupling can't be added in our DFT code, since our PAW files with 4f electrons in the core are only scalar-relativistic."]}, "run_times": {"this_property": ["Our DFT code, HSE06 single point with band energies (12 atoms, 64 k-points, bands at 3 k-points): 4.2 min on 32 vCPUs (Intel Xeon)."]}}